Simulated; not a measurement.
{"series": "Ordered monolayers: Si–H* + R–CH=CH₂ → Si–CH₂CH₂R*; Si(111), with one H on each top Si atom; 2.61 molecules per nm²", "what_changes": "the tail", "about": "These values are gathered from the members' own records, and the series may have further members that aren't given here. A pair of members is compared in the methods that have both. The methods disagree on it if two put it in opposite orders, each by more than any stated margin, and it's otherwise too close to tell if one is within that margin. Signs are counted likewise. A percentage is null where the mean size is within the margin. Agreement between methods doesn't show that they're right.", "quantities": [{"quantity": "the energy of the equation, per molecule, in eV", "methods_and_checks": ["Plane-wave PAW DFT in VASP 6.6.1, at 0 K with no vibrations. rev-vdW-DF2 relaxed the structures, and r²SCAN+rVV10, optB88-vdW and BEEF-vdW are single points on those. These calculations missed our marks against measured monolayers, as their changes of work function are off by 69 to 87%, mostly too negative, and their energies are unchecked. A second, harder search of 55 random layers found a packing over 0.1 eV lower for 3 of them, by up to 0.3 eV (16%). It moved their changes of work function, which depend strongly on the packing, by about 0.14 eV (12%) on average, and by up to 1.6 eV."], "members": [{"member": "R = 1H,1H,2H,2H-perfluorohexyl", "rev-vdW-DF2": -1.82, "r²SCAN+rVV10": -1.93, "optB88-vdW": -2.07, "BEEF-vdW": -1.66}, {"member": "R = pentafluorophenyl", "rev-vdW-DF2": -1.63, "r²SCAN+rVV10": -1.72, "optB88-vdW": -1.75, "BEEF-vdW": -1.51}, {"member": "R = 1H,1H,2H,2H-perfluorodecyl", "rev-vdW-DF2": -2.03, "r²SCAN+rVV10": -2.17, "optB88-vdW": -2.47, "BEEF-vdW": -2.03}], "agreement": {"margin": 0.1, "all methods": {"on_each_member's_sign": {"agree": 3, "disagree": 0}, "on_each_pair's_order": {"agree": 3, "disagree": 0}}, "r²SCAN+rVV10 against rev-vdW-DF2": {"on_each_member's_sign": {"agree": 3, "disagree": 0}, "on_each_pair's_order": {"agree": 3, "disagree": 0}, "mean_difference": -0.113, "mean_absolute_difference_as_percent_of_the_mean_size": 6.2, "mean_absolute_difference_in_changes_between_members_as_percent_of_their_mean_size": 12.5}, "optB88-vdW against rev-vdW-DF2": {"on_each_member's_sign": {"agree": 3, "disagree": 0}, "on_each_pair's_order": {"agree": 3, "disagree": 0}, "mean_difference": -0.27, "mean_absolute_difference_as_percent_of_the_mean_size": 14.8, "mean_absolute_difference_in_changes_between_members_as_percent_of_their_mean_size": 80.0}, "BEEF-vdW against rev-vdW-DF2": {"on_each_member's_sign": {"agree": 3, "disagree": 0}, "on_each_pair's_order": {"agree": 3, "disagree": 0}, "mean_difference": 0.0933, "mean_absolute_difference_as_percent_of_the_mean_size": 5.1, "mean_absolute_difference_in_changes_between_members_as_percent_of_their_mean_size": 40.0}}}, {"quantity": "the change of work function, in eV", "methods_and_checks": ["Plane-wave PAW DFT in VASP 6.6.1, at 0 K with no vibrations. rev-vdW-DF2 relaxed the structures, and r²SCAN+rVV10, optB88-vdW and BEEF-vdW are single points on those. These calculations missed our marks against measured monolayers, as their changes of work function are off by 69 to 87%, mostly too negative, and their energies are unchecked. A second, harder search of 55 random layers found a packing over 0.1 eV lower for 3 of them, by up to 0.3 eV (16%). It moved their changes of work function, which depend strongly on the packing, by about 0.14 eV (12%) on average, and by up to 1.6 eV."], "members": [{"member": "R = 1H,1H,2H,2H-perfluorohexyl", "rev-vdW-DF2": 0.0, "r²SCAN+rVV10": 0.02, "optB88-vdW": 0.0, "BEEF-vdW": 0.01}, {"member": "R = pentafluorophenyl", "rev-vdW-DF2": 0.86, "r²SCAN+rVV10": 0.86, "optB88-vdW": 0.86, "BEEF-vdW": 0.88}, {"member": "R = 1H,1H,2H,2H-perfluorodecyl", "rev-vdW-DF2": 0.52, "r²SCAN+rVV10": 0.54, "optB88-vdW": 0.53, "BEEF-vdW": 0.53}], "agreement": {"margin": 0.3, "all methods": {"on_each_member's_sign": {"agree": 2, "disagree": 0, "too_close_to_tell": 1}, "on_each_pair's_order": {"agree": 3, "disagree": 0}}, "r²SCAN+rVV10 against rev-vdW-DF2": {"on_each_member's_sign": {"agree": 2, "disagree": 0, "too_close_to_tell": 1}, "on_each_pair's_order": {"agree": 3, "disagree": 0}, "mean_difference": 0.0133, "mean_absolute_difference_as_percent_of_the_mean_size": 2.9, "mean_absolute_difference_in_changes_between_members_as_percent_of_their_mean_size": 2.3}, "optB88-vdW against rev-vdW-DF2": {"on_each_member's_sign": {"agree": 2, "disagree": 0, "too_close_to_tell": 1}, "on_each_pair's_order": {"agree": 3, "disagree": 0}, "mean_difference": 0.00333, "mean_absolute_difference_as_percent_of_the_mean_size": 0.7, "mean_absolute_difference_in_changes_between_members_as_percent_of_their_mean_size": 1.2}, "BEEF-vdW against rev-vdW-DF2": {"on_each_member's_sign": {"agree": 2, "disagree": 0, "too_close_to_tell": 1}, "on_each_pair's_order": {"agree": 3, "disagree": 0}, "mean_difference": 0.0133, "mean_absolute_difference_as_percent_of_the_mean_size": 2.9, "mean_absolute_difference_in_changes_between_members_as_percent_of_their_mean_size": 1.2}}}]}